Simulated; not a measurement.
{"title": "Ordered monolayers of R–SH (R = benzyl) on bare wurtzite ZnO(10-10)", "method": "Plane-wave PAW DFT in VASP 6.6.1, at 0 K with no vibrations. rev-vdW-DF2 relaxed the structures, and r²SCAN+rVV10, optB88-vdW and BEEF-vdW are single points on those. The three vdW-DFs use VASP's recommended PAW datasets at 500 eV, and r²SCAN+rVV10 harder ones at 600 eV. The single points have real-space projectors, a dipole correction and on a metal a finer mesh of k-points than the relaxations. Smearing is Gaussian, of 0.15 eV on a metal and otherwise 0.03, and energies are extrapolated to none. At each density, rigid molecules with extended chains were packed from random starts, the learned potential PET-MAD-S with D3 relaxed and varied the best of those, and DFT relaxed the lowest few. The free molecule is the lowest of up to four conformers, with its chain extended. A second search on the potential began from the lowest arrangements of the heads and their protons that it had found with ethyl tails.", "known_errors": "This kind of calculation missed our marks against measured monolayers, each of which was compared at its measured density, or else at the one with the lowest energy per molecule. For 33 layers the change of work function was off by 0.5 to 0.6 eV (69 to 87%, by the functional), mostly too negative, which is about as poor as guessing one value. Only 8 of those were measured from a clean face, and there rev-vdW-DF2 was off by 0.4 eV (56%). The tilts of 22 were off by 23° (109%), mostly too large. The thicknesses of 13 were off by 18%, and the densities of 18 by 19%, both mostly too small. The energies are unchecked. A second, harder search of 55 random layers found a packing over 0.1 eV lower for 3 of them, by up to 0.3 eV (16%). It moved their changes of work function, which depend strongly on the packing, by about 0.14 eV (12%) on average, and by up to 1.6 eV. Finer k-points moved 16 layers' energies by at most 0.02 eV (0.3% on average). The layer is a perfect crystal with at most three molecules in its cell, on a flat face. So small a cell can space the heads unevenly, which overstates a layer's crowding. A real layer has disordered chains, domains and pinholes, and may rebuild the face, as thiolates do on Cu, Ag and Au by binding adatoms. The search started from the stated form of the head, with acidic protons free to move, so another form may be lower. No barrier to forming the layer, or to its falling apart, was calculated. The energies leave out the entropy that a gas loses on binding, and any solvent, so they don't by themselves say which density forms. ", "face": {"name": "bare wurtzite ZnO(10-10)", "made": "The slab was cut from the bulk crystal, with 4 bilayers, of which the lowest 2 are held. Its back is bare and relaxed. It keeps the lattice constants of r²SCAN+rVV10, and was relaxed again in each layer's own cell."}, "molecule": {"formula": "C₇H₈S", "smiles": "SCc1ccccc1", "R": "benzyl"}, "equation": "R–SH → RS* + H*", "notation": "* marks what is on the face, and a negative energy is downhill from the clean face and the gas. The H* is on one of the face's anions. A tilt is from the face's normal, and the thickness runs from the clean face's highest atom to each molecule's highest, both other than H, and is averaged over the cell's molecules. The change of work function is that of the vacuum level over the face, against that under the slab. It leaves out band bending.", "layers": [{"molecules_per_nm²": 3.98, "area_per_molecule_Å²": 25.1, "molecules_in_the_cell": 2, "k_points": "2×3", "energy_of_the_equation_per_molecule_eV": {"rev-vdW-DF2": -2.22, "r²SCAN+rVV10": -2.39, "optB88-vdW": -2.44, "BEEF-vdW": -1.94}, "energy_per_area_in_rev-vdW-DF2_eV_per_nm²": -8.8, "change_of_work_function_eV": {"rev-vdW-DF2": -0.64, "r²SCAN+rVV10": -0.53, "optB88-vdW": -0.63, "BEEF-vdW": -0.5}, "tilt_of_each_tail_degrees": [30, 45], "thickness_Å": 6.6, "each_molecule's_bonds_to_the_face_Å": ["S–Zn 2.37, S–Zn 2.42", "S–Zn 2.26"], "packings_relaxed_with_the_potential": 401, "DFT's_other_packings_above_it_eV_per_molecule": [0.03, 0.03, 0.04]}, {"molecules_per_nm²": 2.98, "area_per_molecule_Å²": 33.5, "molecules_in_the_cell": 1, "k_points": "3×3", "energy_of_the_equation_per_molecule_eV": {"rev-vdW-DF2": -2.29, "r²SCAN+rVV10": -2.49, "optB88-vdW": -2.5, "BEEF-vdW": -2.03}, "energy_per_area_in_rev-vdW-DF2_eV_per_nm²": -6.8, "change_of_work_function_eV": {"rev-vdW-DF2": -1.08, "r²SCAN+rVV10": -1.02, "optB88-vdW": -1.08, "BEEF-vdW": -0.99}, "tilt_of_each_tail_degrees": [57], "thickness_Å": 5.6, "each_molecule's_bonds_to_the_face_Å": ["S–Zn 2.38, S–Zn 2.41"], "packings_relaxed_with_the_potential": 196, "DFT's_other_packings_above_it_eV_per_molecule": [0.04, 0.06, 0.19]}, {"molecules_per_nm²": 2.39, "area_per_molecule_Å²": 41.9, "molecules_in_the_cell": 2, "k_points": "2×2", "energy_of_the_equation_per_molecule_eV": {"rev-vdW-DF2": -2.42, "r²SCAN+rVV10": -2.65, "optB88-vdW": -2.65, "BEEF-vdW": -2.07}, "energy_per_area_in_rev-vdW-DF2_eV_per_nm²": -5.8, "change_of_work_function_eV": {"rev-vdW-DF2": -1.03, "r²SCAN+rVV10": -0.99, "optB88-vdW": -1.03, "BEEF-vdW": -0.94}, "tilt_of_each_tail_degrees": [59, 98], "thickness_Å": 4.3, "each_molecule's_bonds_to_the_face_Å": ["S–Zn 2.38, S–Zn 2.42", "S–Zn 2.35, S–Zn 2.47"], "packings_relaxed_with_the_potential": 400, "DFT's_other_packings_above_it_eV_per_molecule": [0.1, 0.12]}], "between_the_densities": {"molecules_per_nm²_with_the_lowest_energy_per_molecule": {"rev-vdW-DF2": 2.39, "r²SCAN+rVV10": 2.39, "optB88-vdW": 2.39, "BEEF-vdW": 2.39}, "one_density_is_within_0.05_eV_of_the_lowest_in_every_method": true, "energy_of_each_added_molecule_eV": {"from 2.39 to 2.98 per nm²": {"rev-vdW-DF2": -1.8, "r²SCAN+rVV10": -1.9, "optB88-vdW": -1.9, "BEEF-vdW": -1.9}, "from 2.98 to 3.98 per nm²": {"rev-vdW-DF2": -2.0, "r²SCAN+rVV10": -2.1, "optB88-vdW": -2.3, "BEEF-vdW": -1.7}}, "note": "An added molecule's energy is a small difference between two layers, which magnifies their errors several times."}, "structure_of_one_layer": {"molecules_per_nm²": 3.98, "cell_Å": [[-6.451, 5.196, 0.0], [-3.226, -5.196, 0.0], [0.0, 0.0, 36.0]], "atoms_Å": ["Zn -8.07 0.16 1.34 held", "O -4.84 1.97 1.00 held", "Zn -3.23 2.58 1.82 held", "O -6.46 -0.66 1.96 held", "Zn -6.45 5.18 3.88 held", "O -6.45 1.94 3.77 held", "Zn -4.84 2.56 4.68 held", "O -8.06 -0.67 4.76 held", "Zn -8.08 -0.03 6.65", "O -4.87 1.95 6.58", "Zn -6.44 2.52 7.65", "O -6.46 4.53 7.63", "Zn -6.37 -0.05 9.52", "O -6.40 1.97 9.59", "Zn -4.69 2.40 10.53", "O -8.07 -0.73 10.45", "Zn -4.84 0.16 1.34 held", "O -4.84 -3.22 1.00 held", "Zn -3.23 -2.62 1.82 held", "O -3.23 -0.66 1.96 held", "Zn -6.45 -0.02 3.88 held", "O -3.22 1.94 3.77 held", "Zn -4.84 -2.64 4.68 held", "O -4.84 -0.67 4.76 held", "Zn -4.83 -0.03 6.65", "O -4.81 -3.26 6.57", "Zn -3.22 2.58 7.48", "O -6.46 -0.62 7.61", "Zn -3.33 -0.07 9.45", "O -3.20 1.88 9.29", "Zn -4.93 -2.63 10.49", "O -4.83 -0.70 10.45", "Zn -1.62 0.16 1.34 held", "O -8.07 1.97 1.00 held", "Zn -6.45 2.58 1.82 held", "O -6.46 4.54 1.96 held", "Zn -3.23 -0.02 3.88 held", "O -3.22 -3.26 3.77 held", "Zn -8.06 2.56 4.68 held", "O -1.61 -0.67 4.76 held", "Zn -1.62 -0.05 6.65", "O -8.06 1.95 6.63", "Zn -3.24 -2.67 7.62", "O -3.22 -0.70 7.57", "Zn -6.44 5.19 9.47", "O -3.24 -3.24 9.55", "Zn -1.60 -2.75 10.63", "O -1.61 -0.69 10.46", "S -3.19 1.88 12.28", "C -3.17 3.44 13.30", "C -2.42 3.28 14.59", "C -1.17 3.88 14.76", "C -0.50 3.78 15.97", "C -1.07 3.07 17.03", "C -2.32 2.45 16.87", "C -2.99 2.56 15.65", "H -4.23 3.67 13.49", "H -2.73 4.23 12.68", "H -0.72 4.44 13.93", "H 0.48 4.25 16.10", "H -0.54 2.99 17.99", "H -2.77 1.90 17.69", "H -3.97 2.09 15.53", "S -8.47 1.53 12.64", "C -6.92 1.53 13.67", "C -6.86 2.60 14.72", "C -6.79 2.23 16.07", "C -6.64 3.20 17.07", "C -6.57 4.56 16.72", "C -6.65 4.94 15.38", "C -6.80 3.96 14.39", "H -6.05 1.58 13.00", "H -6.89 0.55 14.16", "H -6.83 1.17 16.34", "H -6.57 2.90 18.11", "H -6.45 5.32 17.49", "H -6.61 5.99 15.10", "H -6.85 4.27 13.34", "H -1.69 -0.31 11.36", "H -8.10 -0.24 11.33"]}, "run_times": ["rev-vdW-DF2 relaxation of a molecule in VASP, with the learned potential PET-MAD-S choosing the steps, 2 runs (16 atoms): 227 to 473 s each on 32 vCPUs (AMD EPYC).", "single points of a molecule in VASP, in rev-vdW-DF2, optB88-vdW, BEEF-vdW (16 atoms): 255 s on 32 vCPUs (AMD EPYC).", "single points of a molecule in VASP, in r²SCAN+rVV10 (16 atoms): 181 s on 32 vCPUs (AMD EPYC).", "search over packings with the learned potential PET-MAD-S and D3, 12 runs (66 to 112 atoms): 357 to 832 s each on 32 vCPUs (AMD EPYC, Intel Xeon).", "rev-vdW-DF2 relaxation in VASP, with the learned potential PET-MAD-S choosing the steps, 10 runs (80 to 112 atoms): 379 to 2,547 s each on 32 vCPUs (AMD EPYC, Intel Xeon).", "rev-vdW-DF2 relaxation in VASP, with the learned potential PET-MAD-S choosing the steps, 10 runs (32 to 48 atoms): 366 to 1,682 s each on 16 vCPUs (AMD EPYC, Intel Xeon).", "single points in VASP, in rev-vdW-DF2, optB88-vdW, BEEF-vdW, 3 runs (80 to 112 atoms): 1,066 to 2,577 s each on 32 vCPUs (AMD EPYC, Intel Xeon).", "single points in VASP, in r²SCAN+rVV10, 6 runs (32 to 112 atoms): 328 to 2,333 s each on 32 vCPUs (AMD EPYC, Intel Xeon).", "single points in VASP, in rev-vdW-DF2, with spin, 2 runs (80 to 112 atoms): 350 to 823 s each on 32 vCPUs (AMD EPYC, Intel Xeon).", "single points in VASP, in rev-vdW-DF2, optB88-vdW, BEEF-vdW, 3 runs (32 to 48 atoms): 625 to 1,126 s each on 16 vCPUs (AMD EPYC).", "search over packings with the learned potential PET-MAD-S and D3, 6 runs (41 to 48 atoms): 111 to 237 s each on 16 vCPUs (AMD EPYC).", "single points in VASP, in rev-vdW-DF2, with spin (48 atoms): 338 s on 16 vCPUs (Intel Xeon)."]}